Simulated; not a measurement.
{"series": "The head-to-tail 90° wall on (011), a twin that exchanges b and c, by the operation (a,c,b), moving so that each oxygen stays within its own tetrahedron of cations, with Si in place of a cation, neutral, at (0, 0, 0) of the non-polar parent's cell, in a supercell of 264 sites", "what_changes": "the crystal", "about": "These values are gathered from the members' own records, and the series may have further members that aren't given here. A pair of members is compared in the methods that have both. The methods disagree on it if two put it in opposite orders, each by more than any stated margin, and it's otherwise too close to tell if one is within that margin. Signs are counted likewise. A percentage is null where the mean size is within the margin. Agreement between methods doesn't show that they're right.", "quantities": [{"quantity": "the defect's binding energy to the wall, in eV", "methods_and_checks": ["Plane-wave PAW DFT at 0 K in the DFT code. The structures are r²SCAN+rVV10's, and the other methods are single points on those, scaled to their own lattices. No measured binding energy was found. In cells of 1.5 to 2.25 times the area, those of 54 cases in wurtzites changed on average by 7% of their mean size (one more took another form), three in PbTiO₃ by 27% and nine in HfO₂ by 23%."], "members": [{"member": "HfO₂", "note": "At 3 of its places the flat wall was no minimum, and all or part of it moved with no barrier.", "r²SCAN+rVV10": 0.552, "r²SCAN": 0.572, "PBEsol": 0.483, "LDA": 0.547, "HSE06": 0.591}, {"member": "Hf₀.₅Zr₀.₅O₂ (ordered, in planes that alternate along a)", "note": "From 4 of its places all or part of the flat wall leant or moved, as it relaxed or in the search for lower forms. At its lowest place the wall is partway through a step. Holding it there costs more for a larger area, so the binding depends on the defects' spacing.", "r²SCAN+rVV10": 0.566, "r²SCAN": 0.602, "PBEsol": 0.409, "LDA": 0.375, "HSE06": 0.647}], "agreement": {"margin": 0.02, "all methods": {"on_each_member's_sign": {"agree": 2, "disagree": 0}, "on_each_pair's_order": {"agree": 0, "disagree": 1}}, "r²SCAN against r²SCAN+rVV10": {"on_each_member's_sign": {"agree": 2, "disagree": 0}, "on_each_pair's_order": {"agree": 0, "disagree": 0, "too_close_to_tell": 1}, "mean_difference": 0.028, "mean_absolute_difference_as_percent_of_the_mean_size": 5.0, "mean_absolute_difference_in_changes_between_members_as_percent_of_their_mean_size": null}, "PBEsol against r²SCAN+rVV10": {"on_each_member's_sign": {"agree": 2, "disagree": 0}, "on_each_pair's_order": {"agree": 0, "disagree": 0, "too_close_to_tell": 1}, "mean_difference": -0.113, "mean_absolute_difference_as_percent_of_the_mean_size": 20.2, "mean_absolute_difference_in_changes_between_members_as_percent_of_their_mean_size": null}, "LDA against r²SCAN+rVV10": {"on_each_member's_sign": {"agree": 2, "disagree": 0}, "on_each_pair's_order": {"agree": 0, "disagree": 0, "too_close_to_tell": 1}, "mean_difference": -0.098, "mean_absolute_difference_as_percent_of_the_mean_size": 17.5, "mean_absolute_difference_in_changes_between_members_as_percent_of_their_mean_size": null}, "HSE06 against r²SCAN+rVV10": {"on_each_member's_sign": {"agree": 2, "disagree": 0}, "on_each_pair's_order": {"agree": 0, "disagree": 0, "too_close_to_tell": 1}, "mean_difference": 0.06, "mean_absolute_difference_as_percent_of_the_mean_size": 10.7, "mean_absolute_difference_in_changes_between_members_as_percent_of_their_mean_size": null}}}, {"quantity": "the highest climb to pass the defect, in the harder direction, less the clean wall's barrier, in eV", "methods_and_checks": ["Plane-wave PAW DFT at 0 K in the DFT code. The structures are r²SCAN+rVV10's, and the other methods are single points on those, scaled to their own lattices. These barriers are for a periodic cell, and none has been checked against a measurement. In AlN eight defects' effects on one changed by 100% of their mean size, on average, in a cell of twice the area."], "members": [{"member": "HfO₂", "note": "At 3 of its places the flat wall was no minimum, and all or part of it moved with no barrier. The wall rested on only one side of the defect, so no band passes it, and the highest climb is only an estimate from the clean barrier.", "r²SCAN+rVV10": 0.553, "r²SCAN": 0.573, "PBEsol": 0.484, "LDA": 0.547, "HSE06": 0.594}, {"member": "Hf₀.₅Zr₀.₅O₂ (ordered, in planes that alternate along a)", "note": "From 4 of its places all or part of the flat wall leant or moved, as it relaxed or in the search for lower forms. At its lowest place the wall is partway through a step. Holding it there costs more for a larger area, so the binding depends on the defects' spacing. The wall rested on only one side of the defect, so no band passes it, and the highest climb is only an estimate from the clean barrier.", "r²SCAN+rVV10": 0.566, "r²SCAN": 0.603, "PBEsol": 0.409, "LDA": 0.376, "HSE06": 0.649}], "agreement": {"margin": 0.02, "all methods": {"on_each_member's_sign": {"agree": 2, "disagree": 0}, "on_each_pair's_order": {"agree": 0, "disagree": 1}}, "r²SCAN against r²SCAN+rVV10": {"on_each_member's_sign": {"agree": 2, "disagree": 0}, "on_each_pair's_order": {"agree": 0, "disagree": 0, "too_close_to_tell": 1}, "mean_difference": 0.0285, "mean_absolute_difference_as_percent_of_the_mean_size": 5.1, "mean_absolute_difference_in_changes_between_members_as_percent_of_their_mean_size": null}, "PBEsol against r²SCAN+rVV10": {"on_each_member's_sign": {"agree": 2, "disagree": 0}, "on_each_pair's_order": {"agree": 0, "disagree": 0, "too_close_to_tell": 1}, "mean_difference": -0.113, "mean_absolute_difference_as_percent_of_the_mean_size": 20.2, "mean_absolute_difference_in_changes_between_members_as_percent_of_their_mean_size": null}, "LDA against r²SCAN+rVV10": {"on_each_member's_sign": {"agree": 2, "disagree": 0}, "on_each_pair's_order": {"agree": 0, "disagree": 0, "too_close_to_tell": 1}, "mean_difference": -0.098, "mean_absolute_difference_as_percent_of_the_mean_size": 17.5, "mean_absolute_difference_in_changes_between_members_as_percent_of_their_mean_size": null}, "HSE06 against r²SCAN+rVV10": {"on_each_member's_sign": {"agree": 2, "disagree": 0}, "on_each_pair's_order": {"agree": 0, "disagree": 0, "too_close_to_tell": 1}, "mean_difference": 0.062, "mean_absolute_difference_as_percent_of_the_mean_size": 11.1, "mean_absolute_difference_in_changes_between_members_as_percent_of_their_mean_size": null}}}]}